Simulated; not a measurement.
{"material": "I4/mmm Ca₄P₂O(110) on I4mm BaSrTi₂O₆(110) [perovskite (100)]", "family": "junctions of semiconductors and insulators", "design": {"substrate": "BaSrTi2O6", "film": "Ca4P2O", "fit": 1}, "method": "One abrupt interface between two stoichiometric slabs in vacuum, at 0 K, with the film strained to the substrate. Indices are on the axes of each space group's standard setting. Each crystal was relaxed beforehand in r²SCAN+rVV10 in VASP. The learned potential PET-MAD ranked its faces and endings, and with D3 chose the arrangement, and but for magnetic metals and some other magnets set the film's thinning and inner displacements and each slab's far face, which DFT holds as they are. r²SCAN+rVV10 in our DFT code (PAW, 480 eV, dipole correction) relaxed up to 6 Å on each side of the interface, and the same atoms of each slab alone, for up to three pairs of endings. The values are those of the pair with the highest work of separation less the cost of its two cuts, which is the potential's less what the bare slabs gain in DFT. Band edges are those of the unstrained bulk crystals in HSE06, plus any spin–orbit shift from r²SCAN in VASP, lined up by the atoms' potentials in each slab's middle, and followed to the interface along any field there.", "check_against_measurements": {"summary": "The valence offsets were compared with published measurements on 103 pairs, whatever face was measured, and the conduction offsets on 40, many of them derived from measured gaps. They were 0.91 and 0.93 eV off (root mean square). Half of the valence offsets were within 0.38 eV, but 19 missed by over 1 eV, and the worst by 3.9 eV. Sorted afterwards, those with a face that is said to be made neutral by a partly filled plane, or with a warning of a field, did no better than predicting no change, and those with a gap of over 6 eV were about 1.2 eV off. The work and the dipole are unchecked. About a fifth of the library was added after this comparison: most of its magnets, ordered alloys and semimetals, every crystal of over 24 atoms, and those with Pr, Nd or a noble gas.", "properties": {"valence offset": {"bar": "missed, with a mean error in a change of 0.92 eV, against a bar of 0.35 and 1.76 for predicting no change", "least_change_taken_as_resolved": "0.95 eV"}, "conduction offset": {"bar": "missed, with a mean error in a change of 0.70 eV, against a bar of 0.35 and 1.42 for predicting no change", "least_change_taken_as_resolved": "0.95 eV"}}}, "known_limit": "Our DFT code often warns that a k-mesh, which is shifted off Γ, lacks the crystal's symmetry. For 107 bulk crystals with that warning, the HSE06 gaps were within 0.1 eV of VASP's. Its effect on the slabs is untested.", "warnings": ["BaSrTi₂O₆ is a small ordered cell, which stands for a crystal whose mixed atoms are usually disordered. Its gap and band edges may differ from a random one's by a few tenths of an eV.", "Nothing tests how far the two crystals would react in time, or whether this interface could be grown. Other faces, endings or oxygen contents can give very different values."], "caution": "Some of these results are doubtful; see the notes after them.", "substrate": {"formula": "BaSrTi2O6", "space_group": "I4mm", "lattice_lengths_A": [5.577, 5.577, 7.928], "face": "(110)", "cells_in_the_ending": 1, "outer_planes_before_relaxing": "Ti₂O₄, BaSrO₂ at 2.0 Å", "on_the_relaxed_bare_face": "each element's outermost atom lies at a depth of 0.0 Å for O, 0.1 Å for Ti, 1.8 Å for Sr and 1.9 Å for Ba", "hse06_gap_eV": 3.31, "r2scan_rvv10_gap_without_spin_orbit_coupling_eV": 2.23, "spin_orbit_coupling_included": true, "bare_ionisation_energy_eV": 7.31, "bare_electron_affinity_eV": 4.0}, "film": {"formula": "Ca4P2O", "space_group": "I4/mmm", "lattice_lengths_A": [4.483, 4.483, 15.008], "face": "(110)", "cells_in_the_ending": 1, "outer_planes_before_relaxing": "Ca, Ca₂P₂O at 1.6 Å (the cut goes through a plane of Ca₂, and leaves it partly filled, with Ca)", "on_the_relaxed_bare_face": "each element's outermost atom lies at a depth of 0.0 Å for Ca, 1.2 Å for O and 1.4 Å for P", "note": "The lattice lengths are the unstrained crystal's, and the bare levels the strained film's.", "hse06_gap_eV": 2.04, "r2scan_rvv10_gap_without_spin_orbit_coupling_eV": 1.58, "spin_orbit_coupling_included": false, "bare_ionisation_energy_eV": 2.62, "bare_electron_affinity_eV": 0.58}, "fit": "2 cells of Ca₄P₂O(110) on 3 of BaSrTi₂O₆(110), with [1-11] along [001], in 93.8 Å² and 234 atoms; the film is strained by +3.5% and −4.7% in the plane and +0.6% along its normal", "values": {"valence_offset_eV": 2.8, "conduction_offset_eV": 1.53, "work_of_separation_J_per_m2": 1.49, "shortest_distance_across_A": 1.86, "interface_dipole_eV": -1.88, "alignment": "staggered (type II), with the lower conduction edge in BaSrTi₂O₆ and the higher valence edge in Ca₄P₂O"}, "standard_errors": {"valence_offset_eV": 0.2, "conduction_offset_eV": 0.2, "interface_dipole_eV": 0.2}, "definitions": {"valence_offset_eV": "The film's valence edge less the substrate's.", "conduction_offset_eV": "The film's conduction edge less the substrate's.", "work_of_separation_J_per_m2": "The energy to part the interface into two relaxed slabs, with the film still strained.", "shortest_distance_across_A": "The shortest distance between an atom of the substrate and one of the film.", "interface_dipole_eV": "How far joining raises the film's levels against the substrate's, from where a common vacuum level puts them.", "standard_errors": "Rough allowances for tied endings, a field in a slab, charge in r²SCAN's bands or a semimetal's gap on the k-mesh. They aren't statistical, and leave out the method's own error."}, "search": ["the learned potential PET-MAD, with D3's dispersion, relaxed 32 placings of 2 pairs of endings, and has a work of separation of 1.56 J/m² for this one", "BaSrTi₂O₆ ends, before relaxing and in one cell of its face, in Ti₂O₄, BaSrO₂ at 2.0 Å", "Ca₄P₂O ends, before relaxing and in one cell of its face, in Ca, Ca₂P₂O at 1.6 Å (the cut goes through a plane of Ca₂, and leaves it partly filled, with Ca)", "BaSrTi₂O₆'s indices are on its ordered cell's axes, and its (110) is the (100) face of its parent perovskite"], "other_endings": ["in the same DFT with BaSrTi₂O₆ ending in BaSrO₂, Ti₂O₄ at 2.0 Å, which ranks 0.87 J/m² behind: valence offset +2.03 eV, conduction offset +0.76 eV, dipole +0.47 eV and work of separation 0.63 J/m², with a bare ionisation energy of 4.18 eV for BaSrTi₂O₆ and Ca–O nearest across (its joined cell's furthest atom, of Ca, moved 0.71 Å)"], "bonding": "shortest distance across 1.86 Å (O–Ti, the film's atom first); contacts within 1.17 times their covalent radii and 0.7 Å of both atoms' shortest: O–Ti 1.1 per nm² at 1.86 Å, Ca–O 18.1 per nm² at 2.29–2.83 Å, P–Ti 3.2 per nm² at 2.36–2.89 Å", "structure": {"cell_A": [[-5.62, 5.591, 0.0], [-5.534, -11.183, 0.0], [0.0, 0.0, 51.2]], "symbols": "Ba Sr O O O Ti Ti O O O Ba Sr O O O Ti Ti O O O Ba Sr O O O Ti Ti O O O Ba Sr O O O Ti Ti O O O Ba Sr O O O Ti Ti O O O Ba Sr O O O Ti Ti O O O Ba Sr O O O Ti Ti O O O Ba Sr O O O Ti Ti O O O Ba Sr O O O Ti Ti O O O Ba Sr O O O Ti Ti O O O Ba Sr O O O Ti Ti O O O Ba Sr O O O Ti Ti O O O Ba Sr O O O Ti Ti O O O Ba Sr O O O Ti Ti O O O Ba Sr O O O Ti Ti O O O Ca Ca Ca P P O Ca Ca Ca Ca P P O Ca Ca Ca Ca P P O Ca Ca Ca Ca P P O Ca Ca Ca Ca P P O Ca Ca Ca Ca P P O Ca Ca Ca Ca P P O Ca Ca Ca Ca P P O Ca Ca Ca Ca P P O Ca Ca Ca Ca P P O Ca Ca Ca Ca P P O Ca Ca Ca Ca P P O Ca", "substrate_atoms": 150, "positions_from_the_learned_potential_A": [[-2.79, -2.78, 6.7], [-5.59, 0.01, 6.99], [-2.84, -5.56, 6.71], [-5.64, 2.87, 6.71], [-4.23, -1.36, 8.65], [-2.8, 0.01, 8.61], [-5.58, -2.79, 8.61], [-1.45, -1.36, 8.63], [-4.22, -4.14, 8.64], [-7.04, 1.43, 8.62], [-5.61, 0.02, 10.67], [-2.78, -2.78, 10.66], [-5.67, 2.84, 10.64], [-2.81, -5.53, 10.64], [-7.05, 1.45, 12.59], [-5.58, -2.8, 12.59], [-2.79, -0.0, 12.59], [-4.23, -4.13, 12.59], [-1.45, -1.34, 12.59], [-4.24, -1.35, 12.6], [-2.81, -2.77, 14.57], [-5.6, 0.01, 14.57], [-2.82, -5.54, 14.57], [-5.66, 2.85, 14.57], [-4.24, -1.35, 16.53], [-2.79, -0.0, 16.54], [-5.58, -2.8, 16.54], [-1.45, -1.34, 16.54], [-4.23, -4.13, 16.54], [-7.05, 1.45, 16.54], [-5.62, 0.02, 18.51], [-2.79, -2.79, 18.51], [-5.66, 2.84, 18.51], [-2.82, -5.54, 18.51], [-7.06, 1.43, 20.5], [-5.57, -2.78, 20.39], [-2.83, 0.04, 20.51], [-4.23, -4.14, 20.48], [-1.46, -1.34, 20.49], [-4.27, -1.37, 20.52], [-2.76, -2.71, 22.45], [-5.53, 0.2, 22.48], [-2.84, -5.51, 22.48], [-5.64, 2.88, 22.42], [-4.34, -1.41, 24.57], [-2.87, 0.2, 24.7], [-5.63, -2.76, 24.23], [-1.45, -1.31, 24.44], [-4.29, -4.16, 24.56], [-7.13, 1.4, 24.59], [-8.36, -8.37, 6.7], [-5.53, -11.17, 6.99], [-2.87, 0.03, 6.71], [-5.58, -8.32, 6.71], [-4.26, 4.23, 8.65], [-8.36, -5.58, 8.61], [-5.6, 2.8, 8.61], [-7.01, -6.95, 8.63], [-4.24, 1.45, 8.64], [-1.44, 1.43, 8.62], [-5.55, -11.16, 10.67], [-8.35, -8.38, 10.66], [-5.61, -8.34, 10.64], [-2.84, 0.06, 10.64], [-1.46, 1.45, 12.59], [-5.6, 2.79, 12.59], [-8.36, -5.59, 12.59], [-4.26, 1.46, 12.59], [-7.01, -6.93, 12.59], [-4.27, 4.25, 12.6], [-2.83, 2.82, 14.57], [-0.01, 0.01, 14.57], [-2.85, 0.05, 14.57], [-5.6, -8.33, 14.57], [-4.27, 4.25, 16.53], [-8.36, -5.59, 16.54], [-5.6, 2.79, 16.54], [-7.01, -6.93, 16.54], [-4.26, 1.46, 16.54], [-1.46, 1.45, 16.54], [-0.02, 0.02, 18.51], [-2.82, 2.8, 18.51], [-5.6, -8.34, 18.51], [-2.84, 0.06, 18.51], [-6.99, -9.74, 20.49], [-5.61, 2.86, 20.53], [-8.37, -5.58, 20.38], [-4.26, 1.46, 20.48], [-7.02, -6.93, 20.49], [-9.78, -6.91, 20.51], [-2.87, 2.81, 22.47], [-0.16, 0.03, 22.51], [-2.88, 0.06, 22.44], [-5.62, -8.37, 22.48], [-9.62, -6.93, 24.58], [-8.32, -5.56, 24.27], [-5.61, 3.1, 24.76], [-6.96, -6.85, 24.56], [-4.34, 1.42, 24.51], [-1.55, 1.54, 24.5], [-8.39, -2.78, 6.7], [-5.56, -5.58, 6.99], [-8.43, -5.56, 6.71], [-5.61, -2.72, 6.71], [-4.2, -6.95, 8.65], [-2.77, -5.58, 8.61], [-5.55, -8.38, 8.61], [-7.04, -1.36, 8.63], [-9.81, -4.14, 8.64], [-7.01, -4.16, 8.62], [-5.58, -5.57, 10.67], [-8.38, -2.78, 10.66], [-5.64, -2.75, 10.64], [-8.4, -5.53, 10.64], [-7.02, -4.14, 12.59], [-5.55, -8.39, 12.59], [-8.39, -0.0, 12.59], [-9.82, -4.13, 12.59], [-7.04, -1.34, 12.59], [-4.21, -6.94, 12.6], [-8.4, -2.77, 14.57], [-5.57, -5.58, 14.57], [-8.41, -5.54, 14.57], [-5.63, -2.74, 14.57], [-4.21, -6.94, 16.53], [-8.39, -0.0, 16.54], [-5.55, -8.39, 16.54], [-7.04, -1.34, 16.54], [-9.82, -4.13, 16.54], [-7.02, -4.14, 16.54], [-5.59, -5.57, 18.51], [-8.38, -2.79, 18.51], [-5.63, -2.75, 18.51], [-8.41, -5.54, 18.51], [-7.03, -4.15, 20.46], [-5.57, -8.41, 20.49], [-8.36, 0.02, 20.41], [-9.81, -4.14, 20.51], [-7.05, -1.35, 20.5], [-4.21, -6.94, 20.51], [-8.46, -2.77, 22.41], [-5.53, -5.66, 22.32], [-8.31, -5.53, 22.5], [-5.63, -2.88, 22.47], [-4.19, -6.95, 24.4], [-8.35, -0.07, 24.3], [-5.59, -8.46, 24.58], [-6.94, -1.3, 24.33], [-9.81, -4.2, 24.47], [-7.05, -4.07, 24.68], [-6.63, -10.0, 44.5], [-4.4, 0.31, 42.99], [-5.26, 3.96, 42.95], [-7.06, 1.24, 43.05], [-8.14, -8.22, 43.02], [-1.85, -0.5, 43.3], [-2.72, -2.11, 41.87], [-1.36, 0.71, 41.47], [-8.51, -7.96, 39.99], [-6.59, 1.23, 40.0], [-5.72, 4.14, 39.98], [-3.88, 0.21, 40.02], [-6.1, -8.97, 40.05], [-1.28, 0.81, 38.46], [-2.66, -1.98, 38.46], [-4.38, 0.41, 36.86], [-5.18, 4.01, 36.86], [-7.08, 1.4, 36.86], [-8.01, -8.16, 36.86], [-1.97, -0.58, 36.86], [-2.66, -1.98, 35.27], [-1.28, 0.82, 35.27], [-8.53, -7.97, 33.67], [-6.56, 1.21, 33.67], [-5.7, 4.2, 33.67], [-3.86, 0.23, 33.67], [-6.12, -8.97, 33.67], [-1.28, 0.81, 32.08], [-2.66, -1.98, 32.08], [-4.39, 0.47, 30.31], [-5.12, 3.96, 30.59], [-7.04, 1.37, 30.77], [-7.97, -8.25, 30.53], [-1.72, -0.65, 30.36], [-2.41, -2.13, 28.81], [-1.02, 0.82, 28.83], [-8.29, -8.04, 26.39], [-5.75, 0.25, 26.07], [-5.67, 3.06, 27.14], [-3.06, 0.16, 27.11], [-5.57, -8.32, 26.47], [-2.85, -2.74, 25.81], [-3.87, -4.41, 44.5], [-7.17, -5.28, 42.99], [-8.03, -1.63, 42.95], [-9.83, -4.35, 43.05], [-5.37, -2.62, 43.02], [-4.62, -6.09, 43.3], [-5.48, -7.7, 41.87], [-4.13, -4.88, 41.47], [-5.74, -2.37, 39.99], [-9.36, -4.36, 40.0], [-8.48, -1.46, 39.98], [-6.64, -5.38, 40.02], [-3.33, -3.38, 40.05], [-4.04, -4.78, 38.46], [-5.43, -7.57, 38.46], [-7.15, -5.18, 36.86], [-7.95, -1.58, 36.86], [-9.85, -4.19, 36.86], [-5.25, -2.57, 36.86], [-4.73, -6.18, 36.86], [-5.43, -7.57, 35.27], [-4.04, -4.78, 35.27], [-5.76, -2.38, 33.67], [-9.33, -4.38, 33.67], [-8.46, -1.4, 33.67], [-6.63, -5.36, 33.67], [-3.35, -3.38, 33.67], [-4.04, -4.78, 32.08], [-5.43, -7.57, 32.08], [-7.29, -5.29, 30.6], [-7.99, -1.57, 30.68], [-9.89, -4.17, 30.57], [-5.23, -2.47, 30.74], [-4.66, -6.22, 30.46], [-5.42, -7.44, 28.71], [-3.78, -4.74, 28.99], [-6.04, -2.7, 28.09], [-8.86, -3.4, 26.41], [-8.17, -0.92, 27.34], [-7.23, -5.33, 27.85], [-4.02, -3.14, 27.57], [-5.42, -5.64, 25.86]], "relaxed_positions_A": [[-2.79, -2.78, 6.7], [-5.59, 0.01, 6.99], [-2.84, -5.56, 6.71], [-5.64, 2.87, 6.71], [-4.23, -1.36, 8.65], [-2.8, 0.01, 8.61], [-5.58, -2.79, 8.61], [-1.45, -1.36, 8.63], [-4.22, -4.14, 8.64], [-7.04, 1.43, 8.62], [-5.61, 0.02, 10.67], [-2.78, -2.78, 10.66], [-5.67, 2.84, 10.64], [-2.81, -5.53, 10.64], [-7.05, 1.45, 12.59], [-5.58, -2.8, 12.59], [-2.79, -0.0, 12.59], [-4.23, -4.13, 12.59], [-1.45, -1.34, 12.59], [-4.24, -1.35, 12.6], [-2.81, -2.77, 14.57], [-5.6, 0.01, 14.57], [-2.82, -5.54, 14.57], [-5.66, 2.85, 14.57], [-4.24, -1.35, 16.53], [-2.79, -0.0, 16.54], [-5.58, -2.8, 16.54], [-1.45, -1.34, 16.54], [-4.23, -4.13, 16.54], [-7.05, 1.45, 16.54], [-5.62, 0.02, 18.51], [-2.79, -2.79, 18.51], [-5.66, 2.84, 18.51], [-2.82, -5.54, 18.51], [-7.06, 1.44, 20.5], [-5.55, -2.8, 20.41], [-2.8, 0.02, 20.53], [-4.23, -4.13, 20.46], [-1.47, -1.34, 20.48], [-4.28, -1.37, 20.51], [-2.75, -2.73, 22.46], [-5.53, 0.17, 22.48], [-2.87, -5.51, 22.48], [-5.64, 2.9, 22.41], [-4.34, -1.4, 24.59], [-2.83, 0.19, 24.71], [-5.6, -2.78, 24.23], [-1.47, -1.31, 24.45], [-4.28, -4.15, 24.55], [-7.11, 1.42, 24.57], [-8.36, -8.37, 6.7], [-5.53, -11.17, 6.99], [-2.87, 0.03, 6.71], [-5.58, -8.32, 6.71], [-4.26, 4.23, 8.65], [-8.36, -5.58, 8.61], [-5.6, 2.8, 8.61], [-7.01, -6.95, 8.63], [-4.24, 1.45, 8.64], [-1.44, 1.43, 8.62], [-5.55, -11.16, 10.67], [-8.35, -8.38, 10.66], [-5.61, -8.34, 10.64], [-2.84, 0.06, 10.64], [-1.46, 1.45, 12.59], [-5.6, 2.79, 12.59], [-8.36, -5.59, 12.59], [-4.26, 1.46, 12.59], [-7.01, -6.93, 12.59], [-4.27, 4.25, 12.6], [-2.83, 2.82, 14.57], [-0.01, 0.01, 14.57], [-2.85, 0.05, 14.57], [-5.6, -8.33, 14.57], [-4.27, 4.25, 16.53], [-8.36, -5.59, 16.54], [-5.6, 2.79, 16.54], [-7.01, -6.93, 16.54], [-4.26, 1.46, 16.54], [-1.46, 1.45, 16.54], [-0.02, 0.02, 18.51], [-2.82, 2.8, 18.51], [-5.6, -8.34, 18.51], [-2.84, 0.06, 18.51], [-7.0, -9.74, 20.48], [-5.6, 2.83, 20.54], [-8.36, -5.6, 20.41], [-4.26, 1.47, 20.48], [-7.03, -6.92, 20.49], [-9.78, -6.9, 20.5], [-2.87, 2.81, 22.49], [-0.13, 0.02, 22.55], [-2.88, 0.06, 22.43], [-5.62, -8.37, 22.44], [-9.62, -6.94, 24.57], [-8.33, -5.57, 24.31], [-5.62, 3.06, 24.76], [-6.94, -6.84, 24.54], [-4.34, 1.43, 24.51], [-1.54, 1.56, 24.49], [-8.39, -2.78, 6.7], [-5.56, -5.58, 6.99], [-8.43, -5.56, 6.71], [-5.61, -2.72, 6.71], [-4.2, -6.95, 8.65], [-2.77, -5.58, 8.61], [-5.55, -8.38, 8.61], [-7.04, -1.36, 8.63], [-9.81, -4.14, 8.64], [-7.01, -4.16, 8.62], [-5.58, -5.57, 10.67], [-8.38, -2.78, 10.66], [-5.64, -2.75, 10.64], [-8.4, -5.53, 10.64], [-7.02, -4.14, 12.59], [-5.55, -8.39, 12.59], [-8.39, -0.0, 12.59], [-9.82, -4.13, 12.59], [-7.04, -1.34, 12.59], [-4.21, -6.94, 12.6], [-8.4, -2.77, 14.57], [-5.57, -5.58, 14.57], [-8.41, -5.54, 14.57], [-5.63, -2.74, 14.57], [-4.21, -6.94, 16.53], [-8.39, -0.0, 16.54], [-5.55, -8.39, 16.54], [-7.04, -1.34, 16.54], [-9.82, -4.13, 16.54], [-7.02, -4.14, 16.54], [-5.59, -5.57, 18.51], [-8.38, -2.79, 18.51], [-5.63, -2.75, 18.51], [-8.41, -5.54, 18.51], [-7.03, -4.14, 20.46], [-5.55, -8.42, 20.53], [-8.35, 0.0, 20.46], [-9.81, -4.14, 20.5], [-7.05, -1.34, 20.51], [-4.21, -6.93, 20.5], [-8.45, -2.77, 22.44], [-5.51, -5.67, 22.36], [-8.32, -5.52, 22.51], [-5.6, -2.89, 22.46], [-4.21, -6.97, 24.39], [-8.31, -0.08, 24.37], [-5.59, -8.44, 24.62], [-6.93, -1.28, 24.25], [-9.82, -4.19, 24.47], [-7.05, -4.04, 24.68], [-6.67, -9.99, 44.54], [-4.43, 0.32, 43.03], [-5.3, 3.98, 42.99], [-7.09, 1.26, 43.09], [-8.17, -8.2, 43.06], [-1.88, -0.49, 43.34], [-2.75, -2.09, 41.9], [-1.39, 0.72, 41.51], [-8.54, -7.94, 40.03], [-6.63, 1.25, 40.04], [-5.75, 4.15, 40.01], [-3.91, 0.23, 40.05], [-6.13, -8.95, 40.08], [-1.31, 0.83, 38.49], [-2.69, -1.97, 38.49], [-4.41, 0.43, 36.9], [-5.21, 4.03, 36.9], [-7.11, 1.42, 36.9], [-8.04, -8.14, 36.9], [-2.0, -0.57, 36.9], [-2.69, -1.97, 35.3], [-1.31, 0.83, 35.3], [-8.56, -7.96, 33.71], [-6.59, 1.23, 33.71], [-5.73, 4.21, 33.71], [-3.89, 0.24, 33.71], [-6.15, -8.96, 33.71], [-1.31, 0.83, 32.12], [-2.69, -1.97, 32.11], [-4.4, 0.48, 30.41], [-5.17, 3.9, 30.77], [-7.09, 1.37, 30.76], [-7.98, -8.25, 30.51], [-1.7, -0.67, 30.39], [-2.51, -2.11, 28.88], [-0.87, 0.66, 28.79], [-8.33, -8.04, 26.46], [-5.68, 0.28, 26.1], [-5.73, 3.11, 27.11], [-3.02, 0.17, 27.11], [-5.56, -8.31, 26.48], [-2.86, -2.74, 25.86], [-3.9, -4.4, 44.54], [-7.2, -5.27, 43.03], [-8.06, -1.61, 42.99], [-9.86, -4.33, 43.09], [-5.4, -2.61, 43.06], [-4.65, -6.08, 43.34], [-5.52, -7.68, 41.9], [-4.16, -4.87, 41.51], [-5.77, -2.35, 40.03], [-9.39, -4.34, 40.04], [-8.51, -1.44, 40.01], [-6.67, -5.36, 40.05], [-3.36, -3.36, 40.08], [-4.07, -4.76, 38.49], [-5.46, -7.56, 38.49], [-7.18, -5.16, 36.9], [-7.98, -1.57, 36.9], [-9.88, -4.18, 36.9], [-5.28, -2.55, 36.9], [-4.76, -6.16, 36.9], [-5.46, -7.56, 35.3], [-4.08, -4.76, 35.3], [-5.8, -2.37, 33.71], [-9.36, -4.36, 33.71], [-8.49, -1.38, 33.71], [-6.66, -5.35, 33.71], [-3.38, -3.37, 33.71], [-4.07, -4.76, 32.12], [-5.46, -7.56, 32.11], [-7.39, -5.32, 30.6], [-8.0, -1.58, 30.84], [-9.92, -4.14, 30.62], [-5.23, -2.46, 30.74], [-4.64, -6.23, 30.45], [-5.49, -7.48, 28.79], [-3.77, -4.76, 29.0], [-6.11, -2.67, 28.13], [-8.83, -3.33, 26.36], [-8.17, -0.78, 27.16], [-7.33, -5.35, 27.78], [-4.12, -3.14, 27.56], [-5.41, -5.63, 25.89]], "largest_force_eV_per_A": 0.072}, "notes_on_the_results": {"warnings": ["Ca₄P₂O's bare levels, and so the dipole, are those of its partly filled plane, and may be far from a real surface's. So may the line-up, where the crystals hardly bond.", "In r²SCAN's narrower gaps the two crystals' bands overlap, so charge that passes between them may make the offsets too small.", "The joined cell has rearranged, moving an atom of Ca in Ca₄P₂O by 1.9 Å, and another search could end elsewhere."]}, "run_times": ["structure search with the learned potential PET-MAD and D3 (234 atoms): 1,028 s on 16 vCPUs (AMD EPYC).", "r²SCAN+rVV10 potentials and edges of a bulk crystal in our DFT code, 2 runs (7 to 10 atoms): 5 to 10 s each on 16 vCPUs (AMD EPYC).", "HSE06 band edges of a bulk crystal in our DFT code, 2 runs (7 to 10 atoms): 6 to 11 s each on 16 vCPUs (AMD EPYC).", "r²SCAN+rVV10 relaxation of a slab in our DFT code, 5 runs (84 to 234 atoms): 102 to 1,139 s each on 16 vCPUs (Intel Xeon).", "r²SCAN+rVV10 single point of a slab in our DFT code, 5 runs (84 to 234 atoms): 63 to 1,092 s each on 16 vCPUs (AMD EPYC, Intel Xeon)."]}